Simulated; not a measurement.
{"formula": "YMg2Sn2", "space_group": "P4/mmm", "property": "plasma frequency and Fermi velocity", "method": {"name": "r²SCAN", "program": "The DFT code and BoltzTraP2 26.3.1", "known_error": "In our tests on 28 metals, its plasma frequencies missed the measured ones by 13% in the median and were mostly too high, most of all in the magnets Fe and FeSn, at 1.7 and 2.6 times the measured."}, "notes": ["BoltzTraP2 interpolated the bands from 390 irreducible k-points. The sums over the Fermi surface are at 300 K, without spin–orbit coupling. The plasma frequency is Drude's, unscreened. All electrons are taken to have one mean free path λ, which isn't calculated. Correlations that make electrons heavier are left out."], "values": {"plasma_frequency_eV": 4.72, "rms_fermi_velocity_1e5_m_per_s": 7.89, "resistivity_times_mean_free_path_1e-16_ohm_m2": 18.9, "lowest_plasma_frequency_eV": 3.91, "highest_plasma_frequency_eV": 6.02, "resistivity_times_mean_free_path_along_best_axis_1e-16_ohm_m2": 13.2, "resistivity_times_mean_free_path_along_worst_axis_1e-16_ohm_m2": 24.2}, "structure": {"cell": {"a": 4.389, "c": 6.552}, "sites": [["Y", "1a", 0, 0, 0], ["Mg", "2e", 0, 0.5, 0.5], ["Sn", "2h", 0.5, 0.5, 0.2105]], "relaxed_in": "r²SCAN", "starting_structure": "a guess, made by putting other elements into a structure that a learned potential had relaxed, and scaling its cell"}, "ground_state": {"method": "r²SCAN", "program": "dft", "energy_above_hull_meV_per_atom": 146, "magnetic_order": "none"}, "notes_on_the_results": {"notes": ["The plasma frequency is 3.91 eV in the ab plane and 6.02 along c, with a root mean square of 4.72. On their own k-mesh, these sums have 0.35 states per eV and atom at the Fermi level.", "The resistivity times λ is 24.2 × 10⁻¹⁶ Ω m² in the ab plane and 13.2 along c, with a harmonic mean of 18.9."]}, "run_times": {"this_property": ["r²SCAN single point with band energies, 4 runs (5 atoms, 384 k-points): from 13 s (bands at 72 k-points) to 15 s (bands at 320 k-points) on 4 vCPUs (AMD EPYC), summing to 57 s.", "r²SCAN single point with band energies (5 atoms, 384 k-points, bands at 390 k-points): 6 s on 16 vCPUs (AMD EPYC).", "BoltzTraP2, band interpolation and Boltzmann transport, 3 runs (5 atoms, 4 bands): from 10 s (165 irreducible k-points) to 12 s (390 irreducible k-points) on 4 vCPUs (AMD EPYC), summing to 34 s.", "Together these used 7.7 vCPU-minutes."]}}